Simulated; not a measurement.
{"formula": "CaMgRhIn3", "space_group": "Pmma", "property": "core-level binding energy in X-ray photoemission", "of": {"line": "Ca 2p3/2"}, "method": {"name": "HSE06 without the valence electrons' spin–orbit coupling, with a core electron lifted to the Fermi level on one atom in a supercell of 48 atoms, and the valence electrons relaxed (ΔSCF)", "program": "dft", "known_error": "In our tests without moments, this calculation in HSE06 missed 25 measured lines of B to Ti by 0.45 eV on average, mostly on the low side."}, "notes": ["The energies are the calculation's own, with no measured line to set their scale. In the supercell, the DFT code's search for a lower state of the electrons was off. Satellites, vibrations and surfaces are left out."], "structure": {"cell": {"a": 8.848, "b": 4.008, "c": 7.545}, "sites": [["Ca", "2e", 0.25, 0, 0.4039], ["Mg", "2a", 0, 0, 0], ["Rh", "2e", 0.25, 0, 0.8075], ["In", "2f", 0.25, 0.5, 0.0619], ["In", "4j", 0.0575, 0.5, 0.6917]], "relaxed_in": "r²SCAN", "starting_structure": "a guess, made by putting other elements into another crystal's structure, and relaxing or resizing it with learned potentials"}, "values": {"binding_energy_from_the_fermi_level_eV": 345.14, "counted_from": "the Fermi level"}, "ground_state": {"method": "r²SCAN", "program": "dft", "energy_above_hull_meV_per_atom": 5, "magnetic_order": "none"}, "notes_on_the_results": {"notes": ["The same calculation in plain r²SCAN gives 347.62 eV. Part of that difference is the core's own, and alike in all of the element's crystals."]}, "run_times": {"this_property": ["HSE06 single point (12 atoms, 108 k-points): 28 s on 16 vCPUs (AMD EPYC).", "HSE06 ΔSCF core-level binding energy from a ground state and a spin-polarised core-hole run (48 atoms, 3×3×3 k-mesh): 44 min on 32 vCPUs (Intel Xeon).", "r²SCAN single point (12 atoms, 108 k-points): 22 s on 4 vCPUs (Intel Xeon).", "r²SCAN ΔSCF core-level binding energy from a ground state and a spin-polarised core-hole run (48 atoms, 3×3×3 k-mesh): 7.1 min on 16 vCPUs (Intel Xeon).", "Together these used 25 vCPU-hours."]}}